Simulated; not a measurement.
{"film": "amorphous In–Ga–Zn oxide (In:Ga:Zn = 2:3:1)", "defect": "an added N₂ molecule", "series": "N₂ molecules in amorphous In–Ga–Zn oxide (In:Ga:Zn = 2:3:1), from site to site", "method": "Plane-wave PAW DFT in our DFT code, at the one k-point (¼, ¼, ¼) and at the film's own fixed lattice. r²SCAN found the structures, with the middle of a smooth cutoff at 330 eV in the searches and then at 540 eV. HSE06, DD-PBE0 and HISS are single points at those structures, at 510 eV. DD-PBE0 has 1/ε∞ = 0.282 of exact exchange, by the film's calculated ε∞, and HISS is a double range-separated hybrid. An even number of electrons was relaxed without spin, and then tested for a lower magnetic state in r²SCAN, but not in the hybrids. \"HSE06, relaxed\" is no single point, but has each structure converged again in HSE06. At each charge DFT relaxed starting structures about the site. Where a first round of those gave a form of the wanted sort, with an even number of electrons, a learned potential proposed more. The lowest form of that sort was taken, which needn't be the lowest in the cell. Where hops were searched, it then settled, step by step, into any lower minimum that it reaches with its charge kept, either over less than 0.2 eV or, if that minimum is no hop away, by a way no higher than its lowest hop. The film wasn't annealed about it. Only whole, neutral N₂ was searched. The first starts lay within about 3.5 Å of the chosen O, and were followed wherever they relaxed to. No dispersion correction was added, which would lower a molecule's energy in the film. Its turning and rattling are treated as harmonic vibrations, which is crude in a wide void. A hop moves the defect by over 1.5 Å, or changes which anions are bonded to each other. It keeps its charge all the way, and in r²SCAN has a barrier back of at least 0.15 eV. Ways on which the charge leaves for a band weren't aimed at, and don't count. A hop may only cross the void that it's in, and leaving that can take several times as much, so the lowest doesn't show how mobile it is. It starts beside its cell's widest void, so the barriers to leaving that are probably higher than those between narrower places. A hop's barrier is r²SCAN's highest saddle over the start, with no zero-point energy or correction for images. Where it has several, those within 0.1 eV of that one were tested too, and some lower ones, as where its prefactor is large. Its rate adds the waiting time over any of them that lengthens the wait by a quarter or more in some method. An untested one may still be the slowest. A rate is along that one way, and counts no time in any minimum but the start. A hop's end may fall further. A single hop may be undone, so these aren't the activation energies of diffusion. Climbing-image nudged elastic bands (NEBs) ran towards the likeliest neighbouring minima. A saddle was sought at each hump, and any that converged was relaxed down both sides, until saddles, or NEBs with no hump, joined the two ends, or a few rounds had run. The lowest hops found are given, with each sort of end in turn. Rates are from harmonic transition-state theory with quantum modes and no thermal expansion, times Skodje and Truhlar's tunnelling factor for a parabolic barrier. A prefactor is one saddle's rate divided by exp(−barrier/kT), so it includes the zero-point energy, which the barrier leaves out. Every method's rate has r²SCAN's prefactor, in which any other mode within 15 cm⁻¹ of zero counts as 15. The modes are the whole cell's, at the lower cutoff. Structures and charges are r²SCAN's. A way that was still unjoined after a few rounds of NEBs was dropped, unless those put it under every joined hop, in which case more were run. In, Ga and Zn count as bonded to O, F or N within 2.65, 2.35 and 2.5 Å, and to Cl within 0.35 more. Two anions are bonded within 2.1 Å, or 2.3 with Cl. A metal's count of O leaves out an added O₂. Its bond to O is broken or made if it passes that length by 0.15 Å on both sides.", "film's_making": "The film is modelled by 8 cubic, periodic and stoichiometric cells of 174 atoms, with no surface and no hydrogen of their own. A learned potential cooled each from a melt, at 10 K/ps from 1,900 to 700 K, at no pressure. r²SCAN relaxed the cells to zero pressure, though a cube keeps a shear stress of about 1 GPa, and aged them: it put a vacancy (neutral, and +2) or a proton at each O, or a hydride beside each metal atom, relaxed, undid that and relaxed again, and kept any form that was over 0.04 eV lower with no O–O or metal–metal bond. A wider search can still find lower ones. A sputtered or ALD film isn't made so, and its structure may differ.", "known_errors": "At 14 sites of seven such defects in two compositions, r²SCAN's search was repeated with about twice the starts and paths. Two, of F and Cl in an O's place, found lower starts and hadn't ended. Of the others' 14 lowest barriers, eight stayed within 0.05 eV, and six fell, by 3 to 23%, so a lower hop is often missed. Converged again in cells four times as large, in r²SCAN at the lower cutoff, 13 barriers moved by 0.06 eV (root mean square; 4% of their mean), and one of them by about 20%. Another, which moves 26 atoms, didn't converge there. At the same structures, 94 r²SCAN barriers, none of them O₂'s, differed in VASP by 0.05 eV (root mean square; 4% of their mean), and the oxide ion's by 9%. Against the RPA at the same structures, 131 barriers of F, Cl, N₂ and the oxide ion differed by 8% in r²SCAN, 4% in HSE06, 5% in DD-PBE0 and 14% in HISS (root mean squares, over their mean of 1.3 eV). These defects' prefactors weren't tested, and nor was the harmonic approximation.", "lab_check": "We know of no measured barrier or rate that is surely this defect's, so these values are unchecked.", "cell": {"atoms": "In24 Ga36 Zn12 O102", "side_Å": 13.03, "film's_density_g/cm³": 5.81}, "site": "cell 1, site 120, an O that was chosen beside its cell's widest void", "charges": [{"charge": "0", "start": {"it_is": "an N₂ molecule", "bonds": ["N–N at 1.092 Å"], "its_anions": [{"atom": "N", "its_metals_(and_how_many_O_each_has)": "none", "Bader_charge_e": -0.01}, {"atom": "N", "its_metals_(and_how_many_O_each_has)": "none", "Bader_charge_e": -0.06}]}, "search": "12 relaxations at neighbouring places, 16 NEBs and 8 saddles, some of which may be the same", "hops": [{"hop": "N₂ moves to another place", "its_move_Å": 4.66, "saddles_on_the_way": 3, "film's_change": {"furthest_move": "N by 5.70 Å", "move_over_0.5_Å": "2 N, 1 Zn and 5 O", "bonds_broken": "1 Ga–O and 3 Zn–O", "bonds_made": "2 Zn–O"}, "saddle": {"its_unstable_mode_moves_most": "N", "bonds": ["N–N at 1.093 Å"], "its_anions": [{"atom": "N", "its_metals_(and_how_many_O_each_has)": "none", "Bader_charge_e": -0.01}, {"atom": "N", "its_metals_(and_how_many_O_each_has)": "none", "Bader_charge_e": -0.06}], "atoms_within_3.5_Å_of_the_moving_N_xyz": "N 0.00 0.00 0.00; N -0.74 0.69 0.41; O 1.80 1.75 -0.53; O 0.36 -1.64 1.99; O -0.97 1.47 -1.98; O -2.33 -1.26 0.57; O 0.37 1.54 2.53; Ga 3.02 0.45 -0.20; Ga -1.16 -2.58 1.35; O 2.86 -1.40 -0.09; Ga 2.04 -2.05 1.43; Zn 0.39 -0.25 3.24; In 1.70 2.64 1.37; O -0.34 -3.40 -0.22; In 0.53 3.00 -1.64; Ga -1.50 0.19 -3.14", "imaginary_wavenumber_cm⁻¹": 58}, "end": {"it_is": "an N₂ molecule", "bonds": ["N–N at 1.099 Å"], "its_anions": [{"atom": "N", "its_metals_(and_how_many_O_each_has)": "none", "Bader_charge_e": -0.21}, {"atom": "N", "its_metals_(and_how_many_O_each_has)": "none", "Bader_charge_e": 0.1}]}, "end_over_the_start_eV": {"r²SCAN": 2.58, "HSE06": 2.63, "DD-PBE0": 2.65, "HISS": 2.69, "HSE06, relaxed": 2.63}, "barrier_eV": {"r²SCAN": 3.04, "HSE06": 3.08, "DD-PBE0": 3.09, "HISS": 3.14, "HSE06, relaxed": 3.05}, "barrier's_range_across_methods": {"eV": 0.1, "percent_of_their_mean": 3}, "zero-point_change_eV": 0.03, "rates": {"100 °C": {"prefactor_THz": 1.9, "log10_of_the_rate_per_second": {"r²SCAN": -28.8, "HSE06": -29.3, "DD-PBE0": -29.5, "HISS": -30.2, "HSE06, relaxed": -28.9}, "range_in_decades": 1.4}, "250 °C": {"prefactor_THz": 2.2, "log10_of_the_rate_per_second": {"r²SCAN": -16.9, "HSE06": -17.3, "DD-PBE0": -17.4, "HISS": -17.9, "HSE06, relaxed": -17.0}, "range_in_decades": 1.0}, "400 °C": {"prefactor_THz": 2.3, "log10_of_the_rate_per_second": {"r²SCAN": -10.4, "HSE06": -10.7, "DD-PBE0": -10.8, "HISS": -11.2, "HSE06, relaxed": -10.5}, "range_in_decades": 0.8}}}], "barriers_of_the_other_hops_that_were_found,_in_r²SCAN_at_the_lower_cutoff_eV": [3.15, 4.04, 4.2]}], "note_on_the_runs": "A run of rough relaxations has up to four, with the time of all and the steps of the longest.", "run_times": ["rough r²SCAN relaxations of a search, in our DFT code, 3 runs (176 atoms): 631 to 1,402 s each on 4 vCPUs (AMD EPYC, Intel Xeon).", "rough r²SCAN bands, with their saddles and descents, in our DFT code, 16 runs (176 atoms): 304 to 4,119 s each on 4 vCPUs (AMD EPYC, AMD EPYC 9755, Intel Xeon).", "r²SCAN saddle search and single point, in our DFT code (176 atoms): 236 s on 8 vCPUs (AMD EPYC).", "single points in HSE06, DD-PBE0, HISS, with the search for lower states, in our DFT code, 2 runs (176 atoms): 40 s each on one H100.", "HSE06 saddle search and single point, in our DFT code (176 atoms): 34 s on one H100.", "r²SCAN relaxation and single point, in our DFT code (176 atoms): 242 s on 8 vCPUs (AMD EPYC).", "HSE06 relaxation and single point, in our DFT code (176 atoms): 25 s on one H100.", "the whole cell's rough r²SCAN force constants, by finite differences, in our DFT code, 2 runs (176 atoms): 216 to 223 s each on one H100."]}